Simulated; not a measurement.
{"formula": "Fr4Pa3O10", "space_group": "I4/mmm", "property": "magnetic ground state among collinear orders", "method": {"name": "r²SCAN", "program": "dft", "known_error": "On compounds of Ce, Yb and the actinides in our tests, it told rightly whether a magnet has a net moment or is an antiferromagnet in 29 of 41, and gave moments to 30 of 43 that have no magnetic order."}, "notes": ["The values leave out spin–orbit coupling.", "Nearly all the compounds of Fr from which the hull is built are copies of like elements' compounds, so a missing competing phase is likelier than usual.", "Few compounds of Pa have been made, so a missing competing phase is likelier than usual."], "caution": "Some of these results are doubtful; see the notes after them.", "structure": {"cell": {"a": 4.466, "c": 33.426}, "sites": [["Fr", "4e", 0, 0, 0.2923], ["Fr", "4e", 0, 0, 0.4325], ["Pa", "2a", 0, 0, 0], ["Pa", "4e", 0, 0, 0.1338], ["O", "4c", 0, 0.5, 0], ["O", "4e", 0, 0, 0.065], ["O", "4e", 0, 0, 0.1932], ["O", "8g", 0, 0.5, 0.1343]], "relaxed_in": "r²SCAN", "starting_structure": "a guess, made by putting other elements into another crystal's structure, with its cell estimated from like compounds, by learned potentials and a fit to DFT's volumes"}, "values": {"magnetic_order": "none", "kind_of_order_is_decided_in_this_method": true, "net_moment_μB_per_formula_unit": 0.0}, "ground_state": {"method": "r²SCAN", "program": "dft", "energy_above_hull_meV_per_atom": 6}, "notes_on_the_results": {"notes": ["No moments survive from a start with parallel spins.", "r²SCAN puts the filled 5f levels of protactinium too high and the empty ones too low, which can close a gap. Such salts are usually insulators, so the real crystal may well have a gap.", "Spin–orbit coupling takes the ground state's density of states at the Fermi level from 0.37 to 0.23 per eV per atom."]}}